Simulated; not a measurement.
{"series": "Core-level shifts of the host's atoms around a guest on a site of Si next to P on a site of Si in orthorhombic Si₂N₂O", "what_changes": "the guest and the charge, and with them at times the shape or the kind of site", "about": "These values are gathered from the members' own records, and the series may have further members that aren't given here. A pair of members is compared in the methods that have both. The methods disagree on it if two put it in opposite orders, each by more than any stated margin, and it's otherwise too close to tell if one is within that margin. Signs are counted likewise. A percentage is null where the mean size is within the margin. Agreement between methods doesn't show that they're right.", "quantities": [{"quantity": "the O 1s shift of any O that is bonded to H, or else of the defect's own O, or else of the one whose bonds it changes most, or if our count of bonds finds none, of the one within 5.5 Å that has the largest initial-state shift, against its own site in the perfect crystal (or, if it's on none, the mean of the sites), in eV", "methods_and_checks": ["Each is a ΔSCF shift in VASP, with a whole core hole, on r²SCAN's structure in a cell of 160 sites, and is positive for a higher binding energy. A small v is a vacancy. This method missed its lab check: r²SCAN's shifts of hosts' atoms were a mean 56% off those measured for the same bonds at surfaces, at interfaces and in films, mostly too large at charged defects and too small at neutral ones, and its shifts of guests were 89% off. That of Si–H in silicon had the wrong sign, and no metal's line was checked."], "members": [{"member": "Al_Si–P_Si(0)", "note": "The O is on or near a site of its own, 1.5 Å from the nearest part of the defect, and has 1 P at 1.52 Å and 1 Al at 1.77 Å. Another O's initial-state shift in r²SCAN is the other way, -0.20 eV against this one's +0.38.", "r²SCAN": 0.37, "HSE06": 0.38, "PBEsol": 0.35}, {"member": "B_Si–P_Si(0)", "note": "The O is on or near a site of its own, 1.5 Å from the nearest part of the defect, and has 1 P at 1.48 Å.", "r²SCAN": -1.55, "HSE06": -1.55, "PBEsol": -1.48}], "agreement": {"margin": 0.1, "all methods": {"on_each_member's_sign": {"agree": 2, "disagree": 0}, "on_each_pair's_order": {"agree": 1, "disagree": 0}}, "HSE06 against r²SCAN": {"on_each_member's_sign": {"agree": 2, "disagree": 0}, "on_each_pair's_order": {"agree": 1, "disagree": 0}, "mean_difference": 0.005, "mean_absolute_difference_as_percent_of_the_mean_size": 0.5, "mean_absolute_difference_in_changes_between_members_as_percent_of_their_mean_size": 0.5}, "PBEsol against r²SCAN": {"on_each_member's_sign": {"agree": 2, "disagree": 0}, "on_each_pair's_order": {"agree": 1, "disagree": 0}, "mean_difference": 0.025, "mean_absolute_difference_as_percent_of_the_mean_size": 4.7, "mean_absolute_difference_in_changes_between_members_as_percent_of_their_mean_size": 4.7}}}, {"quantity": "the N 1s shift of any N that is bonded to H, or else of the defect's own N, or else of the one whose bonds it changes most, or if our count of bonds finds none, of the one within 5.5 Å that has the largest initial-state shift, against its own site in the perfect crystal (or, if it's on none, the mean of the sites), in eV", "methods_and_checks": ["Each is a ΔSCF shift in VASP, with a whole core hole, on r²SCAN's structure in a cell of 160 sites, and is positive for a higher binding energy. A small v is a vacancy. This method missed its lab check: r²SCAN's shifts of hosts' atoms were a mean 56% off those measured for the same bonds at surfaces, at interfaces and in films, mostly too large at charged defects and too small at neutral ones, and its shifts of guests were 89% off. That of Si–H in silicon had the wrong sign, and no metal's line was checked."], "members": [{"member": "P_Si–P_Si(-2)", "note": "The N is on or near a site of its own, 1.5 Å from the nearest part of the defect, and has 1 P at 1.53 Å and 1 Si at 1.65 Å.", "r²SCAN": -2.52, "HSE06": -2.57, "PBEsol": -2.45}, {"member": "P_Si–P_Si(0)", "note": "The N is on or near a site of its own, 1.5 Å from the nearest part of the defect, and has 1 P at 1.53 Å and 1 Si at 1.66 Å. Another N's initial-state shift in r²SCAN is the other way, +0.72 eV against this one's -1.32.", "r²SCAN": -1.33, "HSE06": -1.37, "PBEsol": -1.28}], "agreement": {"margin": 0.1, "all methods": {"on_each_member's_sign": {"agree": 2, "disagree": 0}, "on_each_pair's_order": {"agree": 1, "disagree": 0}}, "HSE06 against r²SCAN": {"on_each_member's_sign": {"agree": 2, "disagree": 0}, "on_each_pair's_order": {"agree": 1, "disagree": 0}, "mean_difference": -0.045, "mean_absolute_difference_as_percent_of_the_mean_size": 2.3, "mean_absolute_difference_in_changes_between_members_as_percent_of_their_mean_size": 0.8}, "PBEsol against r²SCAN": {"on_each_member's_sign": {"agree": 2, "disagree": 0}, "on_each_pair's_order": {"agree": 1, "disagree": 0}, "mean_difference": 0.06, "mean_absolute_difference_as_percent_of_the_mean_size": 3.1, "mean_absolute_difference_in_changes_between_members_as_percent_of_their_mean_size": 1.7}}}]}